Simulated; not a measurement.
{"material": "Pna2₁ ZnGeN₂(010) on Cm InGa₃N₄(010) [wurtzite (11-20)]", "family": "junctions of semiconductors and insulators", "design": {"substrate": "InGa3N4", "film": "ZnGeN2", "fit": 1}, "method": "One abrupt interface between two stoichiometric slabs in vacuum, at 0 K, with the film strained to the substrate. Indices are on the axes of each space group's standard setting. Each crystal was relaxed beforehand in r²SCAN+rVV10 in VASP. The learned potential PET-MAD ranked its faces and endings, and with D3 chose the arrangement, and but for magnetic metals and some other magnets set the film's thinning and inner displacements and each slab's far face, which DFT holds as they are. r²SCAN+rVV10 in our DFT code (PAW, 480 eV, dipole correction) relaxed up to 6 Å on each side of the interface, and the same atoms of each slab alone, for up to three pairs of endings. The values are those of the pair with the highest work of separation less the cost of its two cuts, which is the potential's less what the bare slabs gain in DFT. Band edges are those of the unstrained bulk crystals in HSE06, plus any spin–orbit shift from r²SCAN in VASP, lined up by the atoms' potentials in each slab's middle, and followed to the interface along any field there.", "check_against_measurements": {"summary": "The valence offsets were compared with published measurements on 103 pairs, whatever face was measured, and the conduction offsets on 40, many of them derived from measured gaps. They were 0.91 and 0.93 eV off (root mean square). Half of the valence offsets were within 0.38 eV, but 19 missed by over 1 eV, and the worst by 3.9 eV. Sorted afterwards, those with a face that is said to be made neutral by a partly filled plane, or with a warning of a field, did no better than predicting no change, and those with a gap of over 6 eV were about 1.2 eV off. The work and the dipole are unchecked. About a fifth of the library was added after this comparison: most of its magnets, ordered alloys and semimetals, every crystal of over 24 atoms, and those with Pr, Nd or a noble gas.", "properties": {"valence offset": {"bar": "missed, with a mean error in a change of 0.92 eV, against a bar of 0.35 and 1.76 for predicting no change", "least_change_taken_as_resolved": "0.95 eV"}, "conduction offset": {"bar": "missed, with a mean error in a change of 0.70 eV, against a bar of 0.35 and 1.42 for predicting no change", "least_change_taken_as_resolved": "0.95 eV"}}}, "known_limit": "Our DFT code often warns that a k-mesh, which is shifted off Γ, lacks the crystal's symmetry. For 107 bulk crystals with that warning, the HSE06 gaps were within 0.1 eV of VASP's. Its effect on the slabs is untested.", "warnings": ["InGa₃N₄ is a small ordered cell, which stands for a crystal whose mixed atoms are usually disordered. Its gap and band edges may differ from a random one's by a few tenths of an eV.", "Nothing tests how far the two crystals would react in time, or whether this interface could be grown. Other faces, endings or oxygen contents can give very different values."], "substrate": {"formula": "InGa3N4", "space_group": "Cm", "lattice_lengths_A": [12.058, 3.263, 5.677], "face": "(010)", "cells_in_the_ending": 1, "outer_planes_before_relaxing": "InGa₃N₄, InGa₃N₄ at 1.6 Å", "on_the_relaxed_bare_face": "each element's outermost atom lies at a depth of 0.0 Å for N, 0.1 Å for In and 0.4 Å for Ga", "hse06_gap_eV": 2.19, "r2scan_rvv10_gap_without_spin_orbit_coupling_eV": 1.36, "spin_orbit_coupling_included": true, "bare_ionisation_energy_eV": 6.17, "bare_electron_affinity_eV": 3.99}, "film": {"formula": "ZnGeN2", "space_group": "Pna2_1", "lattice_lengths_A": [5.439, 6.42, 5.182], "face": "(010)", "cells_in_the_ending": 1, "outer_planes_before_relaxing": "ZnGeN₂, ZnGeN₂ at 1.7 Å", "on_the_relaxed_bare_face": "each element's outermost atom lies at a depth of 0.0 Å for N, 0.3 Å for Zn and 0.4 Å for Ge", "note": "The lattice lengths are the unstrained crystal's, and the bare levels the strained film's.", "hse06_gap_eV": 3.26, "r2scan_rvv10_gap_without_spin_orbit_coupling_eV": 2.27, "spin_orbit_coupling_included": true, "bare_ionisation_energy_eV": 6.97, "bare_electron_affinity_eV": 3.71}, "fit": "2 cells of ZnGeN₂(010) on 1 of InGa₃N₄(010), with [100] along [001], in 60.5 Å² and 208 atoms; the film is strained by +4.4% and +2.9% in the plane and −2.0% along its normal", "values": {"valence_offset_eV": -0.42, "conduction_offset_eV": 0.66, "work_of_separation_J_per_m2": 3.75, "shortest_distance_across_A": 1.88, "interface_dipole_eV": 0.38, "alignment": "straddling (type I), with the lower conduction edge in InGa₃N₄ and the higher valence edge in InGa₃N₄"}, "standard_errors": {"work_of_separation_J_per_m2": 0.03, "valence_offset_eV": 0.01, "conduction_offset_eV": 0.01, "interface_dipole_eV": 0.03, "shortest_distance_across_A": 0.01}, "definitions": {"valence_offset_eV": "The film's valence edge less the substrate's.", "conduction_offset_eV": "The film's conduction edge less the substrate's.", "work_of_separation_J_per_m2": "The energy to part the interface into two relaxed slabs, with the film still strained.", "shortest_distance_across_A": "The shortest distance between an atom of the substrate and one of the film.", "interface_dipole_eV": "How far joining raises the film's levels against the substrate's, from where a common vacuum level puts them.", "standard_errors": "Rough allowances for tied endings, a field in a slab, charge in r²SCAN's bands or a semimetal's gap on the k-mesh. They aren't statistical, and leave out the method's own error."}, "search": ["the learned potential PET-MAD, with D3's dispersion, relaxed 32 placings of 2 pairs of endings, and has a work of separation of 3.69 J/m² for this one", "InGa₃N₄ ends, before relaxing and in one cell of its face, in InGa₃N₄, InGa₃N₄ at 1.6 Å", "ZnGeN₂ ends, before relaxing and in one cell of its face, in ZnGeN₂, ZnGeN₂ at 1.7 Å", "InGa₃N₄'s indices are on its ordered cell's axes, and its (010) is the (11-20) face of its parent wurtzite"], "other_endings": ["in the same DFT with ZnGeN₂ ending in another arrangement of the same planes, which ranks 0.03 J/m² behind: valence offset −0.39 eV, conduction offset +0.69 eV, dipole +0.44 eV and work of separation 3.69 J/m², with a bare ionisation energy of 7.00 eV for ZnGeN₂ and Ge–N nearest across (its joined cell's furthest atom, of N, moved 0.14 Å)", "another pair of endings ties with the first, in this ranking or in the potential's alone, so its values could have come first"], "bonding": "shortest distance across 1.88 Å (Ge–N, the film's atom first); contacts within 1.17 times their covalent radii and 0.7 Å of both atoms' shortest: Ge–N 3.3 per nm² at 1.88–1.89 Å, N–Ga 5.0 per nm² at 1.93–2.02 Å, Zn–N 3.3 per nm² at 2.02–2.05 Å, N–In 1.7 per nm² at 2.15 Å", "structure": {"cell_A": [[5.677, 0.0, 0.0], [0.051, 10.665, 0.0], [0.0, 0.0, 53.76]], "symbols": "In Ga Ga Ga N N N N In Ga Ga Ga N N N N In Ga Ga Ga N N N N In Ga Ga Ga N N N N In Ga Ga Ga N N N N In Ga Ga Ga N N N N In Ga Ga Ga N N N N In Ga Ga Ga N N N N In Ga Ga Ga N N N N In Ga Ga Ga N N N N In Ga Ga Ga N N N N In Ga Ga Ga N N N N In Ga Ga Ga N N N N In Ga Ga Ga N N N N N Zn Ge N N Ge Zn N N Zn Ge N N Ge Zn N N Zn Ge N N Ge Zn N N Zn Ge N N Ge Zn N N Zn Ge N N Ge Zn N N Zn Ge N N Ge Zn N N Zn Ge N N Ge Zn N N Zn Ge N N Ge Zn N N Zn Ge N N Ge Zn N N Zn Ge N N Ge Zn N N Zn Ge N N Ge Zn N N Zn Ge N N Ge Zn N", "substrate_atoms": 112, "positions_from_the_learned_potential_A": [[2.76, 5.26, 6.89], [1.18, 2.55, 7.19], [2.64, 10.59, 7.16], [1.16, 7.87, 7.24], [2.9, 3.23, 6.95], [0.99, 0.77, 6.74], [2.8, 8.75, 7.08], [0.87, 6.09, 6.89], [5.63, 0.02, 8.41], [3.83, 8.04, 8.55], [5.7, 5.36, 8.48], [3.82, 2.66, 8.53], [5.69, 8.57, 8.61], [3.92, 6.1, 8.44], [0.02, 3.35, 8.54], [3.65, 0.7, 8.55], [2.88, 5.35, 10.14], [0.97, 2.7, 10.21], [2.79, 0.01, 10.19], [0.98, 7.96, 10.22], [2.87, 3.22, 10.18], [1.02, 0.77, 10.12], [2.85, 8.67, 10.2], [0.86, 6.0, 10.16], [0.0, 0.0, 11.8], [3.82, 8.04, 11.8], [5.67, 5.35, 11.8], [3.78, 2.62, 11.8], [0.04, 8.54, 11.8], [3.91, 6.12, 11.8], [5.66, 3.35, 11.8], [3.67, 0.67, 11.8], [2.87, 5.33, 13.43], [0.95, 2.71, 13.43], [2.81, 0.02, 13.43], [0.97, 7.96, 13.43], [2.86, 3.21, 13.43], [1.05, 0.78, 13.43], [2.85, 8.68, 13.43], [0.86, 6.0, 13.43], [0.0, 0.0, 15.06], [3.82, 8.04, 15.06], [5.67, 5.35, 15.06], [3.78, 2.62, 15.06], [0.04, 8.54, 15.06], [3.91, 6.12, 15.06], [5.66, 3.35, 15.06], [3.67, 0.67, 15.06], [2.87, 5.33, 16.69], [0.95, 2.71, 16.69], [2.81, 0.02, 16.69], [0.97, 7.96, 16.69], [2.86, 3.21, 16.69], [1.05, 0.78, 16.69], [2.85, 8.68, 16.69], [0.86, 6.0, 16.69], [0.0, 0.0, 18.33], [3.82, 8.04, 18.33], [5.67, 5.35, 18.33], [3.78, 2.62, 18.33], [0.04, 8.54, 18.33], [3.91, 6.12, 18.33], [5.66, 3.35, 18.33], [3.67, 0.67, 18.33], [2.87, 5.33, 19.96], [0.95, 2.71, 19.96], [2.81, 0.02, 19.96], [0.97, 7.96, 19.96], [2.86, 3.21, 19.96], [1.05, 0.78, 19.96], [2.85, 8.68, 19.96], [0.86, 6.0, 19.96], [0.0, 0.0, 21.59], [3.82, 8.04, 21.59], [5.67, 5.35, 21.59], [3.78, 2.62, 21.59], [0.04, 8.54, 21.59], [3.91, 6.12, 21.59], [5.66, 3.35, 21.59], [3.67, 0.67, 21.59], [2.87, 5.33, 23.22], [0.95, 2.71, 23.22], [2.81, 0.02, 23.22], [0.97, 7.96, 23.22], [2.86, 3.21, 23.22], [1.05, 0.78, 23.22], [2.85, 8.68, 23.22], [0.86, 6.0, 23.22], [0.0, 0.0, 24.86], [3.81, 8.05, 24.84], [5.67, 5.35, 24.85], [3.79, 2.63, 24.84], [5.71, 8.55, 24.82], [3.9, 6.12, 24.88], [5.66, 3.35, 24.82], [3.67, 0.67, 24.86], [2.85, 5.35, 26.52], [0.95, 2.73, 26.46], [2.8, 0.02, 26.47], [0.95, 7.97, 26.45], [2.84, 3.22, 26.44], [1.04, 0.79, 26.51], [2.84, 8.68, 26.45], [0.84, 6.02, 26.49], [0.06, 10.66, 28.15], [3.83, 8.07, 28.08], [5.7, 5.32, 28.11], [3.8, 2.72, 28.07], [5.68, 8.55, 28.01], [3.85, 6.07, 28.27], [5.64, 3.36, 28.01], [3.65, 0.72, 28.14], [3.71, 0.81, 47.02], [5.41, 10.58, 46.73], [3.92, 2.49, 46.64], [5.53, 3.32, 46.8], [2.7, 3.31, 45.52], [0.92, 2.69, 45.41], [2.75, 0.03, 45.47], [0.86, 0.8, 45.31], [0.12, 3.47, 43.89], [3.86, 2.7, 43.77], [0.07, 5.37, 43.79], [3.91, 0.61, 43.73], [1.09, 0.62, 42.33], [2.92, 5.38, 42.25], [1.0, 2.71, 42.23], [2.95, 3.48, 42.15], [3.72, 0.82, 40.76], [5.67, 0.05, 40.68], [3.77, 2.71, 40.66], [5.58, 3.29, 40.58], [2.75, 3.29, 39.18], [0.93, 2.71, 39.1], [2.83, 0.05, 39.09], [0.88, 0.81, 39.01], [0.11, 3.48, 37.61], [3.84, 2.71, 37.53], [0.08, 5.38, 37.52], [3.93, 0.62, 37.43], [1.09, 0.62, 36.04], [2.92, 5.38, 35.96], [1.0, 2.71, 35.94], [2.95, 3.48, 35.86], [3.72, 0.82, 34.47], [5.66, 0.04, 34.41], [3.77, 2.71, 34.37], [5.58, 3.29, 34.3], [2.73, 3.29, 32.91], [0.93, 2.72, 32.83], [2.82, 0.04, 32.82], [0.88, 0.82, 32.77], [0.09, 3.48, 31.35], [3.83, 2.71, 31.23], [0.06, 5.37, 31.25], [3.94, 0.63, 31.15], [1.11, 0.67, 29.87], [2.93, 5.32, 29.73], [1.02, 2.76, 29.66], [2.92, 3.47, 29.61], [3.73, 6.14, 47.02], [5.39, 5.24, 46.73], [3.95, 7.83, 46.64], [5.55, 8.66, 46.8], [2.73, 8.65, 45.52], [0.95, 8.03, 45.41], [2.78, 5.36, 45.47], [0.88, 6.13, 45.31], [0.15, 8.8, 43.89], [3.88, 8.03, 43.77], [0.05, 0.04, 43.79], [3.94, 5.95, 43.73], [1.11, 5.95, 42.33], [2.9, 0.04, 42.25], [1.02, 8.04, 42.23], [2.97, 8.81, 42.15], [3.75, 6.15, 40.76], [5.69, 5.38, 40.68], [3.8, 8.05, 40.66], [5.61, 8.62, 40.58], [2.77, 8.62, 39.18], [0.96, 8.04, 39.1], [2.85, 5.38, 39.09], [0.91, 6.15, 39.01], [0.14, 8.81, 37.61], [3.86, 8.04, 37.53], [0.06, 0.04, 37.52], [3.95, 5.95, 37.43], [1.11, 5.95, 36.04], [2.9, 0.04, 35.96], [1.02, 8.04, 35.94], [2.97, 8.81, 35.86], [3.75, 6.15, 34.47], [5.68, 5.38, 34.39], [3.79, 8.04, 34.37], [5.6, 8.62, 34.3], [2.76, 8.62, 32.91], [0.95, 8.04, 32.82], [2.84, 5.37, 32.82], [0.91, 6.15, 32.72], [0.12, 8.81, 31.34], [3.85, 8.05, 31.23], [0.05, 0.04, 31.31], [3.94, 5.96, 31.18], [1.08, 5.92, 29.73], [2.94, 10.66, 29.71], [1.04, 8.03, 29.66], [2.93, 8.81, 29.61]], "relaxed_positions_A": [[2.76, 5.26, 6.89], [1.18, 2.55, 7.19], [2.64, 10.59, 7.16], [1.16, 7.87, 7.24], [2.9, 3.23, 6.95], [0.99, 0.77, 6.74], [2.8, 8.75, 7.08], [0.87, 6.09, 6.89], [5.63, 0.02, 8.41], [3.83, 8.04, 8.55], [5.7, 5.36, 8.48], [3.82, 2.66, 8.53], [5.69, 8.57, 8.61], [3.92, 6.1, 8.44], [0.02, 3.35, 8.54], [3.65, 0.7, 8.55], [2.88, 5.35, 10.14], [0.97, 2.7, 10.21], [2.79, 0.01, 10.19], [0.98, 7.96, 10.22], [2.87, 3.22, 10.18], [1.02, 0.77, 10.12], [2.85, 8.67, 10.2], [0.86, 6.0, 10.16], [0.0, 0.0, 11.8], [3.82, 8.04, 11.8], [5.67, 5.35, 11.8], [3.78, 2.62, 11.8], [0.04, 8.54, 11.8], [3.91, 6.12, 11.8], [5.66, 3.35, 11.8], [3.67, 0.67, 11.8], [2.87, 5.33, 13.43], [0.95, 2.71, 13.43], [2.81, 0.02, 13.43], [0.97, 7.96, 13.43], [2.86, 3.21, 13.43], [1.05, 0.78, 13.43], [2.85, 8.68, 13.43], [0.86, 6.0, 13.43], [0.0, 0.0, 15.06], [3.82, 8.04, 15.06], [5.67, 5.35, 15.06], [3.78, 2.62, 15.06], [0.04, 8.54, 15.06], [3.91, 6.12, 15.06], [5.66, 3.35, 15.06], [3.67, 0.67, 15.06], [2.87, 5.33, 16.69], [0.95, 2.71, 16.69], [2.81, 0.02, 16.69], [0.97, 7.96, 16.69], [2.86, 3.21, 16.69], [1.05, 0.78, 16.69], [2.85, 8.68, 16.69], [0.86, 6.0, 16.69], [0.0, 0.0, 18.33], [3.82, 8.04, 18.33], [5.67, 5.35, 18.33], [3.78, 2.62, 18.33], [0.04, 8.54, 18.33], [3.91, 6.12, 18.33], [5.66, 3.35, 18.33], [3.67, 0.67, 18.33], [2.87, 5.33, 19.96], [0.95, 2.71, 19.96], [2.81, 0.02, 19.96], [0.97, 7.96, 19.96], [2.86, 3.21, 19.96], [1.05, 0.78, 19.96], [2.85, 8.68, 19.96], [0.86, 6.0, 19.96], [0.0, 0.0, 21.59], [3.82, 8.04, 21.59], [5.67, 5.35, 21.59], [3.78, 2.62, 21.59], [0.04, 8.54, 21.59], [3.91, 6.12, 21.59], [5.66, 3.35, 21.59], [3.67, 0.67, 21.59], [2.87, 5.33, 23.22], [0.95, 2.71, 23.22], [2.81, 0.02, 23.22], [0.97, 7.96, 23.22], [2.86, 3.21, 23.22], [1.05, 0.78, 23.22], [2.85, 8.68, 23.22], [0.86, 6.0, 23.22], [0.0, 0.0, 24.86], [3.82, 8.05, 24.84], [5.67, 5.35, 24.85], [3.78, 2.63, 24.84], [5.71, 8.55, 24.82], [3.9, 6.12, 24.88], [5.66, 3.35, 24.82], [3.67, 0.67, 24.86], [2.85, 5.35, 26.52], [0.95, 2.72, 26.46], [2.8, 0.02, 26.48], [0.95, 7.97, 26.45], [2.84, 3.22, 26.43], [1.04, 0.79, 26.52], [2.84, 8.67, 26.45], [0.84, 6.01, 26.49], [0.06, 10.67, 28.16], [3.83, 8.06, 28.08], [5.7, 5.32, 28.11], [3.8, 2.72, 28.07], [5.68, 8.56, 28.01], [3.85, 6.07, 28.27], [5.64, 3.36, 28.01], [3.64, 0.73, 28.14], [3.71, 0.81, 47.03], [5.41, 10.58, 46.73], [3.92, 2.49, 46.64], [5.53, 3.32, 46.81], [2.7, 3.32, 45.53], [0.92, 2.69, 45.42], [2.75, 0.03, 45.47], [0.86, 0.8, 45.32], [0.12, 3.47, 43.9], [3.86, 2.7, 43.77], [0.07, 5.37, 43.79], [3.91, 0.62, 43.73], [1.09, 0.62, 42.34], [2.92, 5.38, 42.25], [1.0, 2.71, 42.24], [2.95, 3.48, 42.16], [3.72, 0.82, 40.76], [5.67, 0.05, 40.68], [3.77, 2.71, 40.67], [5.58, 3.29, 40.58], [2.75, 3.29, 39.19], [0.93, 2.71, 39.11], [2.83, 0.05, 39.09], [0.88, 0.81, 39.02], [0.11, 3.48, 37.61], [3.84, 2.71, 37.54], [0.08, 5.38, 37.52], [3.93, 0.62, 37.44], [1.09, 0.62, 36.05], [2.92, 5.38, 35.96], [1.0, 2.71, 35.95], [2.95, 3.48, 35.87], [3.72, 0.82, 34.47], [5.66, 0.04, 34.42], [3.77, 2.71, 34.38], [5.57, 3.29, 34.3], [2.73, 3.28, 32.91], [0.93, 2.71, 32.83], [2.82, 0.04, 32.82], [0.88, 0.82, 32.78], [0.09, 3.48, 31.35], [3.83, 2.71, 31.23], [0.06, 5.37, 31.26], [3.94, 0.63, 31.15], [1.12, 0.67, 29.88], [2.93, 5.32, 29.73], [1.02, 2.76, 29.66], [2.92, 3.47, 29.61], [3.73, 6.15, 47.03], [5.39, 5.25, 46.73], [3.95, 7.83, 46.64], [5.55, 8.66, 46.81], [2.73, 8.65, 45.53], [0.95, 8.03, 45.42], [2.78, 5.36, 45.47], [0.88, 6.13, 45.32], [0.15, 8.8, 43.9], [3.88, 8.03, 43.77], [0.05, 0.04, 43.79], [3.94, 5.95, 43.73], [1.11, 5.95, 42.34], [2.9, 0.04, 42.25], [1.02, 8.04, 42.24], [2.97, 8.81, 42.16], [3.75, 6.15, 40.76], [5.69, 5.38, 40.68], [3.8, 8.05, 40.67], [5.61, 8.62, 40.58], [2.77, 8.62, 39.19], [0.96, 8.05, 39.11], [2.85, 5.38, 39.09], [0.91, 6.15, 39.02], [0.14, 8.81, 37.61], [3.86, 8.04, 37.54], [0.06, 0.04, 37.52], [3.95, 5.95, 37.44], [1.11, 5.95, 36.05], [2.9, 0.04, 35.96], [1.02, 8.04, 35.95], [2.97, 8.81, 35.87], [3.75, 6.15, 34.47], [5.69, 5.38, 34.4], [3.79, 8.04, 34.38], [5.6, 8.61, 34.3], [2.76, 8.62, 32.91], [0.96, 8.04, 32.82], [2.84, 5.37, 32.83], [0.91, 6.15, 32.72], [0.13, 8.81, 31.34], [3.85, 8.05, 31.24], [0.05, 0.04, 31.31], [3.94, 5.96, 31.19], [1.08, 5.92, 29.73], [2.94, 10.66, 29.72], [1.04, 8.03, 29.66], [2.93, 8.81, 29.62]], "largest_force_eV_per_A": 0.02}, "run_times": ["structure search with the learned potential PET-MAD and D3 (208 atoms): 908 s on 16 vCPUs (AMD EPYC).", "r²SCAN+rVV10 potentials and edges of a bulk crystal in our DFT code, 2 runs (8 to 16 atoms): 10 to 13 s each on 16 vCPUs (AMD EPYC).", "HSE06 band edges of a bulk crystal in our DFT code, 2 runs (8 to 16 atoms): 9 to 16 s each on 16 vCPUs (AMD EPYC, Intel Xeon).", "r²SCAN+rVV10 relaxation of a slab in our DFT code, 5 runs (96 to 208 atoms): 58 to 505 s each on 16 vCPUs (AMD EPYC, Intel Xeon).", "r²SCAN+rVV10 single point of a slab in our DFT code, 5 runs (96 to 208 atoms): 28 to 187 s each on 16 vCPUs (AMD EPYC)."]}